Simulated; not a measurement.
{"formula": "SrInNbO5", "space_group": "C2/c", "property": "infrared spectrum", "method": {"name": "r²SCAN, from the harmonic vibrations at Γ and the Born charges", "program": "dft", "known_error": "In our tests of r²SCAN on 200 measured infrared and Raman lines of 41 crystals, half of the frequencies were within 1.6% and nine in ten within 7%, soft ones worst, but no intensity was compared with a measurement."}, "notes": ["By symmetry, the optical modes are 9Ag + 12Bg, seen in Raman spectra alone; and 11Au + 13Bu, seen in infrared spectra alone.", "Only a few kinds of bond are examined in naming a mode's motion, so it may also stretch others.", "The lines are at their harmonic, transverse frequencies, and a negative one is imaginary. Stability away from Γ wasn't calculated. Intensities are areas, averaged over directions and for a mole of the formula as it's written. A relative one has the largest as 100, and is null where symmetry forbids the line. Brackets give the direction of the field that is absorbed. Only the main shares of the kinetic energy are given.", "The remaining notes are on the crystal's structure and ground state.", "In a wide-gap oxide of Ti, V, Nb, Ta, Mo or W, the gap in r²SCAN is typically 0 to 15% below the measured edge of absorption, by our tests."], "caution": "Some of these results are doubtful; see the notes after them.", "structure": {"cell": {"a": 7.104, "b": 9.598, "c": 7.69, "beta": 114.21}, "sites": [["Sr", "4e", 0, 0.3229, 0.25], ["In", "4e", 0, 0.6892, 0.25], ["Nb", "4a", 0, 0, 0], ["O", "4e", 0, 0.0514, 0.25], ["O", "8f", 0.0964, 0.1967, 0.5803], ["O", "8f", 0.2074, 0.4512, 0.9196]], "relaxed_in": "r²SCAN", "starting_structure": "a guess, made by putting other elements into a known structure and scaling its cell"}, "values": {"infrared_active_lines": 24, "strongest_line_cm-1": null, "as_calculated_for_the_unstable_structure": {"strongest_line_cm-1": null, "its_intensity_km_per_mol": null, "total_intensity_km_per_mol": 10864, "highest_polar_longitudinal_frequency_cm-1": 779, "lines": [{"frequency_cm-1": -137, "symmetry": "Bu (⊥ b)", "relative_intensity": 100, "raman_active": false, "kinetic_energy": "Nb 66%, O 26%", "motion": "stretches Nb–O"}, {"frequency_cm-1": 42, "symmetry": "Bg", "relative_intensity": null, "raman_active": true, "kinetic_energy": "O 60%, Sr 29%"}, {"frequency_cm-1": 79, "symmetry": "Bu (⊥ b)", "relative_intensity": 3, "raman_active": false, "kinetic_energy": "Sr 48%, O 30%, Nb 22%"}, {"frequency_cm-1": 81, "symmetry": "Bg", "relative_intensity": null, "raman_active": true, "kinetic_energy": "In 52%, O 28%, Sr 20%"}, {"frequency_cm-1": 89, "symmetry": "Ag", "relative_intensity": null, "raman_active": true, "kinetic_energy": "In 52%, O 28%, Sr 20%"}, {"frequency_cm-1": 92, "symmetry": "Bu (⊥ b)", "relative_intensity": 6, "raman_active": false, "kinetic_energy": "In 41%, O 29%, Nb 17%"}, {"frequency_cm-1": 104, "symmetry": "Bg", "relative_intensity": null, "raman_active": true, "kinetic_energy": "In 45%, Sr 44%"}, {"frequency_cm-1": 109, "symmetry": "Au (∥ b)", "relative_intensity": 0, "raman_active": false, "kinetic_energy": "Nb 33%, O 28%, Sr 21%"}, {"frequency_cm-1": 129, "symmetry": "Bu (⊥ b)", "relative_intensity": 4, "raman_active": false, "kinetic_energy": "Sr 43%, In 23%, O 19%"}, {"frequency_cm-1": 137, "symmetry": "Bg", "relative_intensity": null, "raman_active": true, "kinetic_energy": "Sr 75%, O 22%"}, {"frequency_cm-1": 141, "symmetry": "Bu (⊥ b)", "relative_intensity": 13, "raman_active": false, "kinetic_energy": "O 49%, Sr 37%"}, {"frequency_cm-1": 144, "symmetry": "Ag", "relative_intensity": null, "raman_active": true, "kinetic_energy": "Sr 79%"}, {"frequency_cm-1": 147, "symmetry": "Au (∥ b)", "relative_intensity": 0, "raman_active": false, "kinetic_energy": "O 50%, Sr 29%, In 15%"}, {"frequency_cm-1": 170, "symmetry": "Ag", "relative_intensity": null, "raman_active": true, "kinetic_energy": "O 87%"}, {"frequency_cm-1": 171, "symmetry": "Au (∥ b)", "relative_intensity": 25, "raman_active": false, "kinetic_energy": "O 51%, Sr 24%, Nb 17%"}, {"frequency_cm-1": 177, "symmetry": "Bg", "relative_intensity": null, "raman_active": true, "kinetic_energy": "In 38%, O 34%, Sr 28%"}, {"frequency_cm-1": 201, "symmetry": "Bu (⊥ b)", "relative_intensity": 49, "raman_active": false, "kinetic_energy": "O 81%"}, {"frequency_cm-1": 208, "symmetry": "Au (∥ b)", "relative_intensity": 1, "raman_active": false, "kinetic_energy": "O 60%, Nb 37%"}, {"frequency_cm-1": 242, "symmetry": "Bu (⊥ b)", "relative_intensity": 3, "raman_active": false, "kinetic_energy": "Nb 49%, O 40%"}, {"frequency_cm-1": 261, "symmetry": "Bg", "relative_intensity": null, "raman_active": true, "kinetic_energy": "O 63%, In 35%"}, {"frequency_cm-1": 271, "symmetry": "Au (∥ b)", "relative_intensity": 19, "raman_active": false, "kinetic_energy": "O 52%, Nb 47%"}, {"frequency_cm-1": 295, "symmetry": "Ag", "relative_intensity": null, "raman_active": true, "kinetic_energy": "O 100%"}, {"frequency_cm-1": 299, "symmetry": "Bu (⊥ b)", "relative_intensity": 12, "raman_active": false, "kinetic_energy": "O 91%"}, {"frequency_cm-1": 331, "symmetry": "Au (∥ b)", "relative_intensity": 21, "raman_active": false, "kinetic_energy": "O 70%, Nb 28%"}, {"frequency_cm-1": 336, "symmetry": "Bg", "relative_intensity": null, "raman_active": true, "kinetic_energy": "O 98%"}, {"frequency_cm-1": 340, "symmetry": "Ag", "relative_intensity": null, "raman_active": true, "kinetic_energy": "O 83%, In 16%"}, {"frequency_cm-1": 344, "symmetry": "Bu (⊥ b)", "relative_intensity": 46, "raman_active": false, "kinetic_energy": "Nb 56%, O 33%"}, {"frequency_cm-1": 367, "symmetry": "Au (∥ b)", "relative_intensity": 2, "raman_active": false, "kinetic_energy": "O 51%, Nb 39%"}, {"frequency_cm-1": 382, "symmetry": "Bu (⊥ b)", "relative_intensity": 15, "raman_active": false, "kinetic_energy": "O 72%", "motion": "stretches Nb–O"}, {"frequency_cm-1": 387, "symmetry": "Ag", "relative_intensity": null, "raman_active": true, "kinetic_energy": "O 97%"}, {"frequency_cm-1": 387, "symmetry": "Bg", "relative_intensity": null, "raman_active": true, "kinetic_energy": "O 97%"}, {"frequency_cm-1": 390, "symmetry": "Au (∥ b)", "relative_intensity": 14, "raman_active": false, "kinetic_energy": "O 84%"}, {"frequency_cm-1": 421, "symmetry": "Au (∥ b)", "relative_intensity": 12, "raman_active": false, "kinetic_energy": "Nb 53%, O 46%"}, {"frequency_cm-1": 455, "symmetry": "Bu (⊥ b)", "relative_intensity": 72, "raman_active": false, "kinetic_energy": "O 98%", "motion": "stretches Nb–O"}, {"frequency_cm-1": 456, "symmetry": "Bg", "relative_intensity": null, "raman_active": true, "kinetic_energy": "O 95%"}, {"frequency_cm-1": 475, "symmetry": "Ag", "relative_intensity": null, "raman_active": true, "kinetic_energy": "O 100%"}, {"frequency_cm-1": 556, "symmetry": "Bu (⊥ b)", "relative_intensity": 55, "raman_active": false, "kinetic_energy": "O 94%", "motion": "stretches In–O and Nb–O"}, {"frequency_cm-1": 576, "symmetry": "Au (∥ b)", "relative_intensity": 58, "raman_active": false, "kinetic_energy": "O 93%", "motion": "stretches In–O and Nb–O"}, {"frequency_cm-1": 592, "symmetry": "Bg", "relative_intensity": null, "raman_active": true, "kinetic_energy": "O 95%", "motion": "stretches In–O and Nb–O"}, {"frequency_cm-1": 618, "symmetry": "Bg", "relative_intensity": null, "raman_active": true, "kinetic_energy": "O 98%", "motion": "stretches Nb–O and In–O"}, {"frequency_cm-1": 620, "symmetry": "Ag", "relative_intensity": null, "raman_active": true, "kinetic_energy": "O 96%", "motion": "stretches In–O"}, {"frequency_cm-1": 636, "symmetry": "Bu (⊥ b)", "relative_intensity": 32, "raman_active": false, "kinetic_energy": "O 95%", "motion": "stretches In–O and Nb–O"}, {"frequency_cm-1": 736, "symmetry": "Au (∥ b)", "relative_intensity": 0, "raman_active": false, "kinetic_energy": "O 95%", "motion": "stretches Nb–O and In–O"}, {"frequency_cm-1": 798, "symmetry": "Ag", "relative_intensity": null, "raman_active": true, "kinetic_energy": "O 100%", "motion": "stretches In–O and Nb–O"}, {"frequency_cm-1": 851, "symmetry": "Bg", "relative_intensity": null, "raman_active": true, "kinetic_energy": "O 99%", "motion": "stretches Nb–O"}]}}, "ground_state": {"method": "r²SCAN", "program": "dft", "energy_above_hull_meV_per_atom": 120, "magnetic_order": "none"}, "notes_on_the_results": {"notes": ["The mode at 137i cm⁻¹ would give the strongest line if its frequency were real. No line or strength counts as a value, since the structure is unstable.", "The Born charges, as means over directions and each element's atoms, are 2.52 for Sr, 3.26 for In, 7.41 for Nb and −2.64 for O. A line's dipole needn't follow from the mean Born charges, since their principal values run from 6.08 to 8.86 for Nb and from −6.68 to −1.12 for O.", "An imaginary frequency means that in r²SCAN the crystal would distort along that vibration. Moving the atoms along the vibration at 137i cm⁻¹ would lower the space group to Cc."]}, "run_times": {"this_property": ["r²SCAN DFPT Γ-point phonons, permittivity and Born charges with their ground state (16 atoms, 45 k-points, further k-points of its own for the field's response): 58 s on 16 vCPUs (Intel Xeon)."]}}